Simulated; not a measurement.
{"formula": "Fe6AlSi5", "space_group": "Immm", "property": "plasma frequency and Fermi velocity", "method": {"name": "r²SCAN", "program": "The DFT code and BoltzTraP2 26.3.1", "known_error": "In our tests on 28 metals, its plasma frequencies missed the measured ones by 13% in the median and were mostly too high, most of all in the magnets Fe and FeSn, at 1.7 and 2.6 times the measured."}, "notes": ["BoltzTraP2 interpolated the bands from 711 irreducible k-points. The sums over the Fermi surface are at 300 K, without spin–orbit coupling. The plasma frequency is Drude's, unscreened. All electrons are taken to have one mean free path λ, which isn't calculated. Correlations that make electrons heavier are left out."], "values": {"plasma_frequency_eV": 4.42, "rms_fermi_velocity_1e5_m_per_s": 7.56, "resistivity_times_mean_free_path_1e-16_ohm_m2": 19.2, "lowest_plasma_frequency_eV": 4.37, "highest_plasma_frequency_eV": 4.45, "resistivity_times_mean_free_path_along_best_axis_1e-16_ohm_m2": 18.9, "resistivity_times_mean_free_path_along_worst_axis_1e-16_ohm_m2": 19.9}, "structure": {"cell": {"a": 3.873, "b": 5.481, "c": 11.617}, "sites": [["Fe", "4g", 0, 0.2584, 0], ["Fe", "8l", 0, 0.2457, 0.3302], ["Al", "2b", 0, 0.5, 0.5], ["Si", "2c", 0.5, 0.5, 0], ["Si", "4i", 0, 0, 0.1636], ["Si", "4j", 0.5, 0, 0.3326]], "relaxed_in": "r²SCAN", "starting_structure": "a guess, made by putting other elements into another crystal's structure, and relaxing or resizing it with learned potentials"}, "ground_state": {"method": "r²SCAN", "program": "dft", "energy_above_hull_meV_per_atom": 0, "magnetic_order": "none"}, "notes_on_the_results": {"notes": ["The plasma frequency is 4.45 eV along b, 4.43 along a and 4.37 along c, with a root mean square of 4.42.", "The resistivity times λ is 18.9 × 10⁻¹⁶ Ω m² along b, 18.9 along a and 19.9 along c, with a harmonic mean of 19.2."]}, "run_times": {"this_property": ["r²SCAN single point with band energies, 5 runs (12 atoms, 360 k-points): from 7 s (bands at 110 k-points) to 15 s (bands at 711 k-points) on 16 vCPUs (AMD EPYC), summing to 51 s.", "BoltzTraP2, band interpolation and Boltzmann transport, 3 runs (12 atoms, 6 bands): from 8 s (110 irreducible k-points) to 11 s (711 irreducible k-points) on 4 vCPUs (AMD EPYC), summing to 28 s.", "Together these used 15 vCPU-minutes."]}}